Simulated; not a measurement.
{"material": "Fm-3m LaN(100) on C2/c Y₂MoO₆(100)", "family": "junctions of semiconductors and insulators", "design": {"substrate": "Y2MoO6", "film": "LaN", "fit": 1}, "method": "One abrupt interface between two stoichiometric slabs in vacuum, at 0 K, with the film strained to the substrate. Indices are on the axes of each space group's standard setting. Each crystal was relaxed beforehand in r²SCAN+rVV10 in VASP. The learned potential PET-MAD ranked its faces and endings, and with D3 chose the arrangement, and but for magnetic metals and some other magnets set the film's thinning and inner displacements and each slab's far face, which DFT holds as they are. r²SCAN+rVV10 in our DFT code (PAW, 480 eV, dipole correction) relaxed up to 6 Å on each side of the interface, and the same atoms of each slab alone, for up to three pairs of endings. The values are those of the pair with the highest work of separation less the cost of its two cuts, which is the potential's less what the bare slabs gain in DFT. Band edges are those of the unstrained bulk crystals in HSE06, plus any spin–orbit shift from r²SCAN in VASP, lined up by the atoms' potentials in each slab's middle, and followed to the interface along any field there.", "check_against_measurements": {"summary": "The valence offsets were compared with published measurements on 103 pairs, whatever face was measured, and the conduction offsets on 40, many of them derived from measured gaps. They were 0.91 and 0.93 eV off (root mean square). Half of the valence offsets were within 0.38 eV, but 19 missed by over 1 eV, and the worst by 3.9 eV. Sorted afterwards, those with a face that is said to be made neutral by a partly filled plane, or with a warning of a field, did no better than predicting no change, and those with a gap of over 6 eV were about 1.2 eV off. The work and the dipole are unchecked. About a fifth of the library was added after this comparison: most of its magnets, ordered alloys and semimetals, every crystal of over 24 atoms, and those with Pr, Nd or a noble gas.", "properties": {"valence offset": {"bar": "missed, with a mean error in a change of 0.92 eV, against a bar of 0.35 and 1.76 for predicting no change", "least_change_taken_as_resolved": "0.95 eV"}, "conduction offset": {"bar": "missed, with a mean error in a change of 0.70 eV, against a bar of 0.35 and 1.42 for predicting no change", "least_change_taken_as_resolved": "0.95 eV"}}}, "known_limit": "Our DFT code often warns that a k-mesh, which is shifted off Γ, lacks the crystal's symmetry. For 107 bulk crystals with that warning, the HSE06 gaps were within 0.1 eV of VASP's. Its effect on the slabs is untested.", "warnings": ["Only those faces of Y₂MoO₆ that have small cells were tried, so it may have one of lower energy.", "Nothing tests how far the two crystals would react in time, or whether this interface could be grown. Other faces, endings or oxygen contents can give very different values."], "substrate": {"formula": "Y2MoO6", "space_group": "C2/c", "lattice_lengths_A": [16.307, 10.98, 5.335], "face": "(100)", "cells_in_the_ending": 1, "outer_planes_before_relaxing": "O₄, Y₂Mo₂ at 1.1 Å, O₄ at 2.1 Å, O₄ at 2.5 Å", "on_the_relaxed_bare_face": "each element's outermost atom lies at a depth of 0.0 Å for O, 1.1 Å for Mo and 1.3 Å for Y", "hse06_gap_eV": 3.33, "r2scan_rvv10_gap_without_spin_orbit_coupling_eV": 2.3, "spin_orbit_coupling_included": true, "bare_ionisation_energy_eV": 6.96, "bare_electron_affinity_eV": 3.63}, "film": {"formula": "LaN", "space_group": "Fm-3m", "lattice_lengths_A": [5.29, 5.29, 5.29], "face": "(100)", "cells_in_the_ending": 1, "outer_planes_before_relaxing": "LaN, LaN at 2.6 Å", "on_the_relaxed_bare_face": "each element's outermost atom lies at a depth of 0.0 Å for La and 0.1 Å for N", "note": "The lattice lengths are the unstrained crystal's, and the bare levels the strained film's.", "hse06_gap_eV": 0.64, "r2scan_rvv10_gap_without_spin_orbit_coupling_eV": 0.13, "spin_orbit_coupling_included": true, "bare_ionisation_energy_eV": 3.59, "bare_electron_affinity_eV": 2.95}, "fit": "4 cells of LaN(100) on 1 of Y₂MoO₆(100), with [001] along [001], in 58.6 Å² and 180 atoms; the film is strained by +3.8% and +0.9% in the plane and −1.1% along its normal", "values": {"valence_offset_eV": 2.06, "conduction_offset_eV": -0.63, "work_of_separation_J_per_m2": 1.38, "shortest_distance_across_A": 2.41, "interface_dipole_eV": -1.31, "alignment": "straddling (type I), with the lower conduction edge in LaN and the higher valence edge in LaN"}, "standard_errors": {}, "definitions": {"valence_offset_eV": "The film's valence edge less the substrate's.", "conduction_offset_eV": "The film's conduction edge less the substrate's.", "work_of_separation_J_per_m2": "The energy to part the interface into two relaxed slabs, with the film still strained.", "shortest_distance_across_A": "The shortest distance between an atom of the substrate and one of the film.", "interface_dipole_eV": "How far joining raises the film's levels against the substrate's, from where a common vacuum level puts them."}, "search": ["the learned potential PET-MAD, with D3's dispersion, relaxed 32 placings, and has a work of separation of 1.55 J/m² for this one", "Y₂MoO₆ ends, before relaxing and in one cell of its face, in O₄, Y₂Mo₂ at 1.1 Å, O₄ at 2.1 Å, O₄ at 2.5 Å", "LaN ends, before relaxing and in one cell of its face, in LaN, LaN at 2.6 Å"], "other_endings": [], "bonding": "shortest distance across 2.41 Å (N–Y, the film's atom first); contacts within 1.17 times their covalent radii and 0.7 Å of both atoms' shortest: N–Y 3.4 per nm² at 2.41 Å, La–O 13.7 per nm² at 2.62–2.77 Å", "structure": {"cell_A": [[5.335, 0.0, 0.0], [0.0, 10.98, 0.0], [0.0, 0.0, 60.48]], "symbols": "O O O O Y Y Mo Mo O O O O O O O O Y Y Y Y O O O O O O O O Mo Mo Y Y O O O O O O O O Y Y Mo Mo O O O O O O O O Y Y Y Y O O O O O O O O Mo Mo Y Y O O O O O O O O Y Y Mo Mo O O O O O O O O Y Y Y Y O O O O O O O O Mo Mo Y Y O O O O La N La N La N La N La N La N La N La N La N La N La N La N La N La N La N La N La N La N La N La N La N La N La N La N La N La N La N La N La N La N La N La N La N La N La N La N", "substrate_atoms": 108, "positions_from_the_learned_potential_A": [[0.94, 5.98, 7.64], [3.6, 5.01, 7.64], [2.69, 8.1, 7.74], [0.02, 2.88, 7.74], [4.08, 9.48, 8.93], [1.41, 1.5, 8.93], [1.72, 6.98, 8.75], [4.39, 4.0, 8.75], [0.35, 7.93, 9.55], [3.02, 3.05, 9.55], [0.26, 10.81, 9.75], [2.93, 0.17, 9.76], [2.49, 5.89, 10.02], [5.16, 5.09, 10.02], [3.06, 8.44, 10.38], [0.4, 2.54, 10.38], [4.23, 1.21, 11.33], [1.56, 9.77, 11.33], [4.27, 6.88, 11.28], [1.6, 4.1, 11.29], [2.84, 2.59, 12.43], [0.17, 8.39, 12.43], [3.38, 5.15, 12.56], [0.71, 5.83, 12.56], [0.27, 0.19, 12.71], [2.94, 10.79, 12.71], [0.08, 3.07, 12.95], [2.74, 7.91, 12.95], [4.01, 3.94, 13.71], [1.34, 7.04, 13.71], [1.73, 1.27, 13.93], [4.4, 9.71, 13.93], [2.78, 3.24, 14.87], [0.12, 7.74, 14.87], [4.83, 4.93, 14.97], [2.16, 6.05, 14.97], [3.52, 0.56, 15.42], [0.85, 10.42, 15.42], [0.23, 2.25, 15.51], [2.89, 8.73, 15.51], [1.28, 4.22, 16.45], [3.95, 6.76, 16.45], [4.33, 1.55, 16.67], [1.67, 9.43, 16.67], [2.94, 2.42, 17.43], [0.27, 8.56, 17.43], [2.73, 5.29, 17.64], [0.07, 5.69, 17.64], [4.98, 0.34, 17.82], [2.31, 10.64, 17.82], [0.18, 2.9, 17.93], [2.85, 8.08, 17.93], [1.45, 6.67, 19.06], [4.12, 4.31, 19.06], [1.45, 1.48, 19.06], [4.12, 9.5, 19.06], [0.05, 8.08, 20.19], [2.72, 2.9, 20.19], [0.59, 10.64, 20.3], [3.26, 0.34, 20.3], [2.83, 5.69, 20.48], [0.16, 5.29, 20.48], [2.63, 8.56, 20.7], [5.3, 2.42, 20.7], [1.23, 9.43, 21.45], [3.9, 1.55, 21.45], [4.28, 6.76, 21.68], [1.61, 4.22, 21.68], [0.0, 8.73, 22.61], [2.67, 2.25, 22.61], [2.04, 10.42, 22.71], [4.71, 0.56, 22.71], [0.74, 6.05, 23.16], [3.4, 4.93, 23.16], [2.78, 7.74, 23.26], [0.11, 3.24, 23.26], [3.83, 9.71, 24.19], [1.17, 1.27, 24.19], [1.55, 7.04, 24.42], [4.22, 3.94, 24.42], [0.15, 7.91, 25.17], [2.82, 3.07, 25.17], [5.27, 10.77, 25.46], [2.6, 0.21, 25.46], [2.23, 5.84, 25.55], [4.9, 5.14, 25.55], [2.72, 8.41, 25.72], [0.06, 2.57, 25.71], [4.0, 1.18, 26.83], [1.33, 9.8, 26.83], [4.03, 6.95, 26.75], [1.37, 4.03, 26.75], [2.62, 2.63, 27.91], [5.29, 8.35, 27.91], [3.17, 5.14, 27.97], [0.5, 5.84, 27.97], [5.28, 0.15, 28.42], [2.61, 10.83, 28.42], [5.28, 3.01, 28.54], [2.61, 7.97, 28.54], [3.85, 3.94, 29.14], [1.18, 7.03, 29.14], [1.42, 1.4, 29.39], [4.09, 9.57, 29.39], [2.92, 2.99, 30.41], [0.25, 7.99, 30.41], [4.71, 5.0, 30.28], [2.04, 5.97, 30.29], [1.17, 4.11, 52.84], [3.84, 4.1, 52.76], [3.84, 4.11, 50.36], [1.17, 4.12, 50.44], [1.17, 4.11, 47.79], [3.84, 4.11, 47.79], [3.84, 4.11, 45.18], [1.17, 4.11, 45.18], [1.17, 4.11, 42.56], [3.84, 4.11, 42.56], [3.84, 4.11, 39.94], [1.17, 4.11, 39.94], [1.17, 4.11, 37.33], [3.84, 4.11, 37.33], [3.87, 4.0, 34.84], [1.17, 3.83, 34.85], [1.25, 4.32, 32.13], [3.63, 4.4, 32.65], [1.17, 9.6, 52.84], [3.84, 9.59, 52.76], [3.84, 9.6, 50.36], [1.17, 9.61, 50.44], [1.17, 9.6, 47.79], [3.84, 9.6, 47.79], [3.84, 9.6, 45.18], [1.17, 9.6, 45.18], [1.17, 9.6, 42.56], [3.84, 9.6, 42.56], [3.84, 9.6, 39.94], [1.17, 9.6, 39.94], [1.17, 9.6, 37.33], [3.84, 9.6, 37.33], [3.85, 9.59, 34.74], [1.18, 9.66, 34.67], [1.2, 9.63, 32.16], [3.64, 9.88, 31.8], [3.84, 6.86, 52.84], [1.17, 6.85, 52.76], [1.17, 6.86, 50.36], [3.84, 6.86, 50.44], [3.84, 6.86, 47.79], [1.17, 6.86, 47.79], [1.17, 6.86, 45.18], [3.84, 6.86, 45.18], [3.84, 6.86, 42.56], [1.17, 6.86, 42.56], [1.17, 6.86, 39.94], [3.84, 6.86, 39.94], [3.84, 6.86, 37.33], [1.17, 6.86, 37.33], [1.21, 6.96, 34.84], [3.83, 7.14, 34.85], [3.92, 6.65, 32.14], [0.96, 6.57, 32.65], [3.84, 1.37, 52.84], [1.17, 1.36, 52.76], [1.17, 1.37, 50.36], [3.84, 1.37, 50.44], [3.84, 1.37, 47.79], [1.17, 1.37, 47.79], [1.17, 1.37, 45.18], [3.84, 1.37, 45.18], [3.84, 1.37, 42.56], [1.17, 1.37, 42.56], [1.17, 1.37, 39.94], [3.84, 1.37, 39.94], [3.84, 1.37, 37.33], [1.17, 1.37, 37.33], [1.18, 1.38, 34.75], [3.85, 1.32, 34.67], [3.87, 1.35, 32.16], [0.98, 1.1, 31.8]], "relaxed_positions_A": [[0.94, 5.98, 7.64], [3.6, 5.01, 7.64], [2.69, 8.1, 7.74], [0.02, 2.88, 7.74], [4.08, 9.48, 8.93], [1.41, 1.5, 8.93], [1.72, 6.98, 8.75], [4.39, 4.0, 8.75], [0.35, 7.93, 9.55], [3.02, 3.05, 9.55], [0.26, 10.81, 9.75], [2.93, 0.17, 9.76], [2.49, 5.89, 10.02], [5.16, 5.09, 10.02], [3.06, 8.44, 10.38], [0.4, 2.54, 10.38], [4.23, 1.21, 11.33], [1.56, 9.77, 11.33], [4.27, 6.88, 11.28], [1.6, 4.1, 11.29], [2.84, 2.59, 12.43], [0.17, 8.39, 12.43], [3.38, 5.15, 12.56], [0.71, 5.83, 12.56], [0.27, 0.19, 12.71], [2.94, 10.79, 12.71], [0.08, 3.07, 12.95], [2.74, 7.91, 12.95], [4.01, 3.94, 13.71], [1.34, 7.04, 13.71], [1.73, 1.27, 13.93], [4.4, 9.71, 13.93], [2.78, 3.24, 14.87], [0.12, 7.74, 14.87], [4.83, 4.93, 14.97], [2.16, 6.05, 14.97], [3.52, 0.56, 15.42], [0.85, 10.42, 15.42], [0.23, 2.25, 15.51], [2.89, 8.73, 15.51], [1.28, 4.22, 16.45], [3.95, 6.76, 16.45], [4.33, 1.55, 16.67], [1.67, 9.43, 16.67], [2.94, 2.42, 17.43], [0.27, 8.56, 17.43], [2.73, 5.29, 17.64], [0.07, 5.69, 17.64], [4.98, 0.34, 17.82], [2.31, 10.64, 17.82], [0.18, 2.9, 17.93], [2.85, 8.08, 17.93], [1.45, 6.67, 19.06], [4.12, 4.31, 19.06], [1.45, 1.48, 19.06], [4.12, 9.5, 19.06], [0.05, 8.08, 20.19], [2.72, 2.9, 20.19], [0.59, 10.64, 20.3], [3.26, 0.34, 20.3], [2.83, 5.69, 20.48], [0.16, 5.29, 20.48], [2.63, 8.56, 20.7], [5.3, 2.42, 20.7], [1.23, 9.43, 21.45], [3.9, 1.55, 21.45], [4.28, 6.76, 21.68], [1.61, 4.22, 21.68], [0.0, 8.73, 22.61], [2.67, 2.25, 22.61], [2.04, 10.42, 22.71], [4.71, 0.56, 22.71], [0.74, 6.05, 23.16], [3.4, 4.93, 23.16], [2.78, 7.74, 23.26], [0.11, 3.24, 23.26], [3.83, 9.71, 24.19], [1.17, 1.27, 24.19], [1.55, 7.04, 24.42], [4.22, 3.94, 24.42], [0.15, 7.91, 25.15], [2.81, 3.08, 25.15], [5.29, 10.77, 25.43], [2.62, 0.21, 25.43], [2.22, 5.83, 25.54], [4.89, 5.15, 25.54], [2.72, 8.4, 25.69], [0.05, 2.58, 25.69], [4.01, 1.18, 26.84], [1.34, 9.8, 26.84], [4.03, 6.95, 26.78], [1.36, 4.03, 26.78], [2.62, 2.62, 27.88], [5.29, 8.36, 27.88], [3.15, 5.14, 27.95], [0.48, 5.84, 27.95], [5.31, 0.13, 28.37], [2.65, 10.84, 28.37], [5.27, 2.99, 28.5], [2.61, 7.99, 28.5], [3.85, 3.94, 29.12], [1.18, 7.04, 29.12], [1.42, 1.4, 29.39], [4.09, 9.58, 29.39], [2.89, 3.01, 30.38], [0.23, 7.97, 30.38], [4.69, 4.98, 30.26], [2.02, 6.0, 30.26], [1.19, 4.11, 52.92], [3.86, 4.1, 52.84], [3.86, 4.11, 50.44], [1.19, 4.12, 50.52], [1.19, 4.11, 47.88], [3.86, 4.11, 47.88], [3.86, 4.11, 45.26], [1.19, 4.11, 45.26], [1.19, 4.11, 42.64], [3.86, 4.11, 42.64], [3.86, 4.11, 40.03], [1.19, 4.11, 40.03], [1.19, 4.11, 37.41], [3.86, 4.11, 37.41], [3.91, 4.04, 34.85], [1.16, 3.83, 34.88], [1.27, 4.3, 32.15], [3.61, 4.42, 32.66], [1.19, 9.6, 52.92], [3.86, 9.59, 52.84], [3.86, 9.6, 50.44], [1.19, 9.61, 50.52], [1.19, 9.6, 47.88], [3.86, 9.6, 47.88], [3.86, 9.6, 45.26], [1.19, 9.6, 45.26], [1.19, 9.6, 42.64], [3.86, 9.6, 42.64], [3.86, 9.6, 40.03], [1.19, 9.6, 40.03], [1.19, 9.6, 37.41], [3.86, 9.6, 37.41], [3.88, 9.58, 34.79], [1.2, 9.66, 34.65], [1.21, 9.62, 32.16], [3.6, 9.88, 31.74], [3.86, 6.86, 52.92], [1.2, 6.85, 52.84], [1.2, 6.86, 50.44], [3.86, 6.86, 50.52], [3.86, 6.86, 47.88], [1.19, 6.86, 47.88], [1.19, 6.86, 45.26], [3.86, 6.86, 45.26], [3.86, 6.86, 42.64], [1.19, 6.86, 42.64], [1.19, 6.86, 40.03], [3.86, 6.86, 40.03], [3.86, 6.86, 37.41], [1.19, 6.86, 37.41], [1.24, 6.93, 34.85], [3.83, 7.15, 34.88], [3.93, 6.68, 32.15], [0.94, 6.56, 32.66], [3.86, 1.37, 52.92], [1.2, 1.36, 52.84], [1.2, 1.37, 50.44], [3.86, 1.37, 50.52], [3.86, 1.37, 47.88], [1.19, 1.37, 47.88], [1.19, 1.37, 45.26], [3.86, 1.37, 45.26], [3.86, 1.37, 42.64], [1.19, 1.37, 42.64], [1.19, 1.37, 40.03], [3.86, 1.37, 40.03], [3.86, 1.37, 37.41], [1.19, 1.37, 37.41], [1.21, 1.4, 34.79], [3.86, 1.31, 34.65], [3.88, 1.35, 32.16], [0.93, 1.1, 31.74]], "largest_force_eV_per_A": 0.03}, "run_times": ["structure search with the learned potential PET-MAD and D3 (180 atoms): 555 s on 16 vCPUs (AMD EPYC).", "r²SCAN+rVV10 potentials and edges of a bulk crystal in our DFT code, 2 runs (2 to 36 atoms): 3 to 29 s each on 16 vCPUs (AMD EPYC, Intel Xeon).", "HSE06 band edges of a bulk crystal in our DFT code (36 atoms): 14 s on 60 vCPUs (AMD EPYC).", "HSE06 band edges of a bulk crystal in our DFT code (2 atoms): 4 s on 16 vCPUs (AMD EPYC).", "r²SCAN+rVV10 relaxation of a slab in our DFT code, 3 runs (72 to 180 atoms): 138 to 1,940 s each on 16 vCPUs (Intel Xeon).", "r²SCAN+rVV10 single point of a slab in our DFT code, 3 runs (72 to 180 atoms): 50 to 221 s each on 16 vCPUs (Intel Xeon)."]}